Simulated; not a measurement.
{"material": "R-3 Ba₂BiSbO₆(10-14) on P-4m2 InGaSb₂(112) [zincblende (110)]", "family": "junctions of semiconductors and insulators", "design": {"substrate": "InGaSb2", "film": "Ba2BiSbO6", "fit": 1}, "method": "One abrupt interface between two stoichiometric slabs in vacuum, at 0 K, with the film strained to the substrate. Indices are on the axes of each space group's standard setting. Each crystal was relaxed beforehand in r²SCAN+rVV10 in VASP. The learned potential PET-MAD ranked its faces and endings, and with D3 chose the arrangement, and but for magnetic metals and some other magnets set the film's thinning and inner displacements and each slab's far face, which DFT holds as they are. r²SCAN+rVV10 in our DFT code (PAW, 480 eV, dipole correction) relaxed up to 6 Å on each side of the interface, and the same atoms of each slab alone, for up to three pairs of endings. The values are those of the pair with the highest work of separation less the cost of its two cuts, which is the potential's less what the bare slabs gain in DFT. Band edges are those of the unstrained bulk crystals in HSE06, plus any spin–orbit shift from r²SCAN in VASP, lined up by the atoms' potentials in each slab's middle, and followed to the interface along any field there.", "check_against_measurements": {"summary": "The valence offsets were compared with published measurements on 103 pairs, whatever face was measured, and the conduction offsets on 40, many of them derived from measured gaps. They were 0.91 and 0.93 eV off (root mean square). Half of the valence offsets were within 0.38 eV, but 19 missed by over 1 eV, and the worst by 3.9 eV. Sorted afterwards, those with a face that is said to be made neutral by a partly filled plane, or with a warning of a field, did no better than predicting no change, and those with a gap of over 6 eV were about 1.2 eV off. The work and the dipole are unchecked. About a fifth of the library was added after this comparison: most of its magnets, ordered alloys and semimetals, every crystal of over 24 atoms, and those with Pr, Nd or a noble gas.", "properties": {"valence offset": {"bar": "missed, with a mean error in a change of 0.92 eV, against a bar of 0.35 and 1.76 for predicting no change", "least_change_taken_as_resolved": "0.95 eV"}, "conduction offset": {"bar": "missed, with a mean error in a change of 0.70 eV, against a bar of 0.35 and 1.42 for predicting no change", "least_change_taken_as_resolved": "0.95 eV"}}}, "warnings": ["InGaSb₂ is a small ordered cell, which stands for a crystal whose mixed atoms are usually disordered. Its gap and band edges may differ from a random one's by a few tenths of an eV.", "Nothing tests how far the two crystals would react in time, or whether this interface could be grown. Other faces, endings or oxygen contents can give very different values."], "caution": "Some of these results are doubtful; see the notes after them.", "substrate": {"formula": "InGaSb2", "space_group": "P-4m2", "lattice_lengths_A": [4.445, 4.445, 6.388], "face": "(112)", "cells_in_the_ending": 1, "outer_planes_before_relaxing": "InGaSb₂, InGaSb₂ at 2.3 Å", "on_the_relaxed_bare_face": "each element's outermost atom lies at a depth of 0.0 Å for Sb, 0.8 Å for In and 0.9 Å for Ga", "hse06_gap_eV": 0.11, "r2scan_rvv10_gap_without_spin_orbit_coupling_eV": 0.06, "spin_orbit_coupling_included": true, "bare_ionisation_energy_eV": 4.49, "bare_electron_affinity_eV": 4.38}, "film": {"formula": "Ba2BiSbO6", "space_group": "R-3", "lattice_lengths_A": [6.066, 6.066, 14.669], "face": "(10-14)", "cells_in_the_ending": 1, "outer_planes_before_relaxing": "O₂, Ba₂BiSbO₂ at 1.5 Å, O₃ at 2.9 Å (the cut goes through a plane of O₄, and leaves it partly filled, with O₂)", "on_the_relaxed_bare_face": "each element's outermost atom lies at a depth of 0.0 Å for O, 0.9 Å for Bi, 1.0 Å for Ba and 1.2 Å for Sb", "note": "The lattice lengths are the unstrained crystal's, and the bare levels the strained film's.", "hse06_gap_eV": 2.7, "r2scan_rvv10_gap_without_spin_orbit_coupling_eV": 2.34, "spin_orbit_coupling_included": true, "bare_ionisation_energy_eV": 5.61, "bare_electron_affinity_eV": 2.91}, "fit": "1 cell of Ba₂BiSbO₆(10-14) on 1 of InGaSb₂(112), with [1-210] along [1-10], in 56.3 Å² and 100 atoms; the film is strained by +4.9% and +3.6% in the plane and −3.3% along its normal", "values": {"valence_offset_eV": -1.57, "conduction_offset_eV": 1.02, "work_of_separation_J_per_m2": 0.97, "shortest_distance_across_A": 1.85, "interface_dipole_eV": -0.46, "alignment": "straddling (type I), with the lower conduction edge in InGaSb₂ and the higher valence edge in InGaSb₂"}, "standard_errors": {"work_of_separation_J_per_m2": 0.05, "valence_offset_eV": 0.13, "conduction_offset_eV": 0.13}, "definitions": {"valence_offset_eV": "The film's valence edge less the substrate's.", "conduction_offset_eV": "The film's conduction edge less the substrate's.", "work_of_separation_J_per_m2": "The energy to part the interface into two relaxed slabs, with the film still strained.", "shortest_distance_across_A": "The shortest distance between an atom of the substrate and one of the film.", "interface_dipole_eV": "How far joining raises the film's levels against the substrate's, from where a common vacuum level puts them.", "standard_errors": "Rough allowances for tied endings, a field in a slab, charge in r²SCAN's bands or a semimetal's gap on the k-mesh. They aren't statistical, and leave out the method's own error."}, "search": ["the learned potential PET-MAD, with D3's dispersion, relaxed 64 placings of 2 pairs of endings, and has a work of separation of 0.98 J/m² for this one", "InGaSb₂ ends, before relaxing and in one cell of its face, in InGaSb₂, InGaSb₂ at 2.3 Å", "Ba₂BiSbO₆ ends, before relaxing and in one cell of its face, in O₂, Ba₂BiSbO₂ at 1.5 Å, O₃ at 2.9 Å (the cut goes through a plane of O₄, and leaves it partly filled, with O₂)", "InGaSb₂'s indices are on its ordered cell's axes, and its (112) is the (110) face of its parent zincblende"], "other_endings": ["in the same DFT with Ba₂BiSbO₆ ending in O₂, Ba₂BiSbO₂ at 1.7 Å (the cut goes through a plane of O₃, and leaves it partly filled, with O₂), which ranks 0.03 J/m² behind: valence offset −1.83 eV, conduction offset +0.76 eV, dipole −0.47 eV and work of separation 1.07 J/m², with a bare ionisation energy of 5.85 eV for Ba₂BiSbO₆ and O–Ga nearest across (its joined cell's furthest atom, of O, moved 1.31 Å; less sure, for a rearranged joined cell, a rearranged bare slab and the start of a reaction or of mixing)", "another pair of endings ties with the first, in this ranking or in the potential's alone, so its values could have come first"], "bonding": "shortest distance across 1.85 Å (O–Ga, the film's atom first); contacts within 1.17 times their covalent radii and 0.7 Å of both atoms' shortest: O–Ga 1.8 per nm² at 1.85 Å, O–Sb 1.8 per nm² at 2.03 Å, O–In 1.8 per nm² at 2.11 Å, Sb–Sb 1.8 per nm² at 3.24 Å, Ba–Sb 1.8 per nm² at 3.82 Å", "structure": {"cell_A": [[6.286, 0.0, 0.0], [0.0, 8.962, 0.0], [0.0, 0.0, 53.76]], "symbols": "Sb In Ga Sb Sb In Ga Sb Sb In Ga Sb Sb In Ga Sb Sb In Ga Sb Sb In Ga Sb Sb In Ga Sb Sb In Ga Sb Sb In Ga Sb Sb In Ga Sb O O O Ba Bi Sb Ba O O O O O O Ba Bi Sb Ba O O O O O O Ba Bi Sb Ba O O O O O O Ba Bi Sb Ba O O O O O O Ba Bi Sb Ba O O O O O O Ba Bi Sb Ba O O O", "substrate_atoms": 40, "positions_from_the_learned_potential_A": [[1.5, 8.56, 7.38], [2.68, 1.99, 8.23], [2.7, 6.4, 8.29], [1.28, 4.32, 7.53], [4.77, 6.37, 9.91], [0.08, 8.69, 9.86], [0.04, 4.2, 9.91], [4.76, 2.04, 10.07], [1.57, 4.15, 12.12], [3.14, 6.47, 12.2], [3.14, 1.99, 12.2], [1.57, 8.79, 12.28], [4.71, 1.94, 14.36], [0.0, 4.26, 14.44], [0.0, 8.74, 14.44], [4.71, 6.58, 14.52], [1.57, 8.7, 16.6], [3.14, 2.06, 16.68], [3.14, 6.54, 16.68], [1.57, 4.38, 16.76], [4.71, 6.5, 18.84], [0.0, 8.82, 18.92], [0.0, 4.34, 18.92], [4.71, 2.17, 19.0], [1.57, 4.29, 21.08], [3.14, 6.61, 21.16], [3.14, 2.13, 21.16], [1.57, 8.93, 21.24], [4.73, 2.06, 23.28], [6.25, 4.4, 23.37], [0.01, 8.88, 23.41], [4.7, 6.74, 23.51], [1.57, 8.9, 25.59], [3.3, 2.16, 25.67], [2.97, 6.66, 25.59], [1.62, 4.41, 25.61], [4.76, 6.6, 27.54], [6.25, 0.01, 27.93], [0.1, 4.48, 27.74], [4.7, 2.37, 28.08], [5.53, 2.21, 46.38], [1.76, 6.68, 46.35], [3.58, 4.73, 45.18], [0.27, 4.51, 45.43], [3.7, 2.21, 45.51], [3.27, 6.73, 45.18], [0.44, 0.04, 45.42], [3.27, 8.79, 45.17], [5.17, 6.86, 44.64], [1.24, 2.37, 44.03], [2.24, 6.69, 43.52], [4.58, 2.15, 43.55], [0.28, 0.21, 42.45], [3.21, 0.08, 42.42], [0.13, 6.72, 42.44], [0.08, 2.26, 42.48], [3.27, 4.42, 42.43], [6.12, 4.33, 42.46], [1.67, 2.51, 41.25], [4.45, 6.88, 41.12], [5.13, 2.08, 40.89], [1.63, 6.46, 40.76], [3.51, 4.67, 39.54], [0.06, 4.41, 39.57], [3.22, 2.22, 39.55], [3.22, 6.7, 39.55], [0.09, 0.03, 39.53], [2.92, 8.74, 39.56], [4.81, 6.95, 38.34], [1.31, 2.36, 38.21], [1.99, 6.53, 37.98], [4.77, 1.94, 37.85], [0.37, 0.15, 36.63], [3.21, 8.85, 36.66], [0.08, 6.66, 36.64], [0.08, 2.18, 36.64], [3.24, 4.47, 36.62], [6.06, 4.22, 36.65], [1.67, 2.43, 35.43], [4.45, 6.8, 35.3], [5.13, 2.01, 35.07], [1.63, 6.38, 34.94], [3.44, 4.63, 33.69], [0.07, 4.38, 33.88], [3.2, 2.05, 33.75], [3.2, 6.64, 33.72], [0.05, 8.82, 33.75], [2.85, 8.72, 33.83], [4.72, 6.99, 32.49], [1.44, 2.16, 32.29], [1.95, 6.57, 32.12], [4.86, 1.4, 31.95], [0.69, 8.39, 29.8], [3.19, 8.62, 30.78], [0.05, 6.41, 30.64], [6.28, 2.28, 30.89], [3.15, 4.45, 30.85], [5.68, 4.07, 31.41], [1.06, 5.04, 29.21], [4.23, 6.48, 29.48]], "relaxed_positions_A": [[1.5, 8.56, 7.38], [2.68, 1.99, 8.23], [2.7, 6.4, 8.29], [1.28, 4.32, 7.53], [4.77, 6.37, 9.91], [0.08, 8.69, 9.86], [0.04, 4.2, 9.91], [4.76, 2.04, 10.07], [1.57, 4.15, 12.12], [3.14, 6.47, 12.2], [3.14, 1.99, 12.2], [1.57, 8.79, 12.28], [4.71, 1.94, 14.36], [0.0, 4.26, 14.44], [0.0, 8.74, 14.44], [4.71, 6.58, 14.52], [1.57, 8.7, 16.6], [3.14, 2.06, 16.68], [3.14, 6.54, 16.68], [1.57, 4.38, 16.76], [4.71, 6.5, 18.84], [0.0, 8.82, 18.92], [0.0, 4.34, 18.92], [4.71, 2.17, 19.0], [1.57, 4.29, 21.08], [3.14, 6.61, 21.16], [3.14, 2.13, 21.16], [1.57, 8.93, 21.24], [4.72, 2.06, 23.28], [6.24, 4.39, 23.36], [0.02, 8.89, 23.41], [4.71, 6.74, 23.52], [1.56, 8.91, 25.6], [3.3, 2.16, 25.67], [2.94, 6.66, 25.56], [1.61, 4.4, 25.6], [4.74, 6.56, 27.51], [6.22, -0.01, 27.9], [0.12, 4.46, 27.75], [4.69, 2.37, 28.09], [5.55, 2.21, 46.38], [1.78, 6.68, 46.35], [3.59, 4.73, 45.18], [0.28, 4.51, 45.44], [3.72, 2.21, 45.52], [3.28, 6.73, 45.19], [0.45, 0.05, 45.42], [3.29, 8.79, 45.18], [5.19, 6.87, 44.65], [1.26, 2.38, 44.03], [2.25, 6.7, 43.52], [4.59, 2.16, 43.56], [0.29, 0.21, 42.46], [3.23, 0.09, 42.43], [0.15, 6.72, 42.45], [0.09, 2.27, 42.49], [3.29, 4.43, 42.44], [6.14, 4.33, 42.47], [1.68, 2.51, 41.26], [4.47, 6.88, 41.13], [5.15, 2.09, 40.9], [1.64, 6.46, 40.76], [3.53, 4.67, 39.55], [0.08, 4.41, 39.58], [3.24, 2.22, 39.56], [3.24, 6.7, 39.56], [0.11, 0.03, 39.53], [2.94, 8.74, 39.57], [4.83, 6.95, 38.35], [1.32, 2.36, 38.22], [2.0, 6.53, 37.99], [4.79, 1.94, 37.85], [0.39, 0.15, 36.64], [3.22, 8.85, 36.67], [0.09, 6.67, 36.65], [0.09, 2.19, 36.65], [3.25, 4.48, 36.63], [6.08, 4.22, 36.66], [1.68, 2.43, 35.44], [4.47, 6.81, 35.31], [5.15, 2.01, 35.08], [1.64, 6.38, 34.95], [3.45, 4.65, 33.71], [0.05, 4.4, 33.86], [3.19, 2.03, 33.74], [3.21, 6.64, 33.72], [0.05, 8.82, 33.74], [2.88, 8.75, 33.87], [4.71, 7.0, 32.5], [1.42, 2.15, 32.34], [1.96, 6.6, 32.15], [4.87, 1.38, 31.94], [0.73, 8.34, 29.76], [3.19, 8.6, 30.76], [0.05, 6.41, 30.6], [6.29, 2.27, 30.9], [3.15, 4.48, 30.87], [5.68, 4.05, 31.4], [1.08, 5.05, 29.21], [4.28, 6.47, 29.49]], "largest_force_eV_per_A": 0.068}, "notes_on_the_results": {"known_limit": "Ba₂BiSbO₆'s gap here, which adds spin–orbit shifts from r²SCAN in VASP to HSE06's edges at a set of k-points, is probably wider than HSE06's own. ", "warnings": ["r²SCAN inverts InGaSb₂'s bands, at least with spin–orbit coupling, so its shifts are those of its p and s levels at Γ, which were told apart once beforehand. Its edges are less sure for that.", "In the slab of Ba₂BiSbO₆, the elements' potentials have shifted from the bulk's by amounts that differ by 0.35 eV, and their mean places its edges.", "Ba₂BiSbO₆'s bare levels, and so the dipole, are those of its partly filled plane, and may be far from a real surface's. So may the line-up, where the crystals hardly bond.", "The joined cell has rearranged, moving an atom of O in Ba₂BiSbO₆ by 2.8 Å, and another search could end elsewhere.", "The crystals have begun to react or mix, and the values include that. These atoms have lost at least half of their shortest bonds to their own crystal, and are bonded to the other: 1 O of Ba₂BiSbO₆ (from Sb to In) and 1 O of Ba₂BiSbO₆ (from Sb to Ga)."]}, "run_times": ["structure search with the learned potential PET-MAD and D3 (100 atoms): 327 s on 16 vCPUs (Intel Xeon).", "r²SCAN+rVV10 potentials and edges of a bulk crystal in our DFT code, 2 runs (4 to 10 atoms): 4 to 5 s each on 16 vCPUs (AMD EPYC).", "HSE06 band edges of a bulk crystal in our DFT code, 2 runs (4 to 10 atoms): 6 to 11 s each on 16 vCPUs (AMD EPYC, Intel Xeon).", "r²SCAN+rVV10 relaxation of a slab in our DFT code, 5 runs (40 to 100 atoms): 60 to 524 s each on 16 vCPUs (Intel Xeon).", "r²SCAN+rVV10 single point of a slab in our DFT code, 5 runs (40 to 100 atoms): 50 to 230 s each on 16 vCPUs (Intel Xeon)."]}